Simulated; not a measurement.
{"formula": "Mn6GaAl", "space_group": "P4/mmm", "property": "orbital make-up of the electronic states", "method": {"name": "r²SCAN, with Löwdin's projections of the states", "program": "our DFT code", "known_error": "In our tests on 61 crystals, our DFT code and VASP agreed within 0.05 eV on a centre and 1 point on a share nine times in ten, but another choice of orbitals often changes a share by 10 to 60% of itself, and typically moves a centre by 0.1 eV, or by 0.3 for an early metal's d and 0.7 for a metal's p."}, "notes": ["Our DFT code projects the states on free atoms' orbitals, made orthogonal by Löwdin's method, and our own script averages over energy, so counts and shares are approximate.", "A shell's centre is the mean energy of the middle 80% of its filled states, over all its element's atoms, and its marks are the means around their 10% and 90% points. Its count includes its share of the bonds, so a formally empty shell has one too.", "Energies are from the Fermi level, and states are counted down to −12 eV, or −17 for Ga 4s, Ga 4p and Al 3p. A shell may have gaps between its marks, so its centre is a mean and needn't be a level. Weight in a distant band can pull a mark far out, and the centre too.", "Densities of states are of both spins, and are converged to about 5%, except beside narrow peaks and in dips. Those at the Fermi level are averaged over about 0.1 eV, so beside a steep edge they take in its tail.", "The rest of the states lies in shells that aren't named, such as most elements' outer s, or in no orbital, as between the atoms. Most metals' empty p shells aren't projected on, so their neighbours' counts and shares take in part of that weight.", "The remaining notes are on the crystal's structure and ground state.", "r²SCAN can give a metal moments that are too large, or that the real one lacks, and can choose the wrong order.", "r²SCAN's large moments on Mn made several metals' volumes over 5% too large in our tests."], "caution": "The crystal's structure or ground state is in some doubt; see the notes after the results.", "values": {"filled_shells": {"Mn 3d": {"electrons_per_atom": 5.7, "centre_eV": -2.9, "lower_mark_eV": -4.4, "upper_mark_eV": -0.9}, "Ga 4s": {"electrons_per_atom": 1.4, "centre_eV": -7.13, "lower_mark_eV": -9.2, "upper_mark_eV": -2.0}, "Ga 4p": {"electrons_per_atom": 2.9, "centre_eV": -3.42, "lower_mark_eV": -6.3, "upper_mark_eV": -0.7}, "Al 3p": {"electrons_per_atom": 2.8, "centre_eV": -3.24, "lower_mark_eV": -6.2, "upper_mark_eV": -0.7}}, "states_at_the_fermi_level_per_eV_per_atom": 0.67, "mean_states_per_eV_per_atom_in_ranges_from_the_fermi_level": {"−1.5 to 0 eV": 0.67, "−0.3 to 0 eV": 0.73, "0 to 0.3 eV": 0.63, "0 to 1.5 eV": 0.78}, "shares_at_the_fermi_level_percent": {"Mn 3d": 70, "Ga 4p": 7, "Al 3p": 5, "Ga 4s": 1, "the rest": 16}, "states_at_the_fermi_level_per_eV_per_atom_of_its_element": {"Mn 3d": 0.63, "Ga 4s": 0.045, "Ga 4p": 0.4, "Al 3p": 0.29}}, "structure": {"cell": {"a": 4, "c": 7.09}, "sites": [["Mn", "1a", 0, 0, 0], ["Mn", "1b", 0, 0, 0.5], ["Mn", "4i", 0, 0.5, 0.251], ["Ga", "1c", 0.5, 0.5, 0], ["Al", "1d", 0.5, 0.5, 0.5]], "relaxed_in": "r²SCAN", "starting_structure": "a guess, made by putting other elements into another crystal's structure, and relaxing or resizing it with learned potentials"}, "ground_state": {"method": "r²SCAN", "program": "our DFT code", "energy_above_hull_meV_per_atom": 40, "magnetic_order": "antiferromagnetic"}, "notes_on_the_results": {"notes": ["Within 1.5 eV of the Fermi level the density of states, per eV and atom and averaged over about 0.1 eV, is highest (1.04) at the upper end of that range. Within 1.5 eV of the Fermi level it is lowest (0.56) at −1.05 eV.", "The remaining notes are on the crystal's structure and ground state.", "Learned potentials relaxed some other structures of this formula and put them higher, and DFT didn't calculate them, so one may still be lower.", "In its magnetic order, a distortion shifts atoms by up to 0.09 Å, which is averaged out in the structure that is given."]}, "run_times": {"this_property": ["Our DFT code, r²SCAN single point with density of states (16 atoms, 243 k-points, 1,280-point k-mesh for the density of states, spin-polarised): 52 s on 16 vCPUs (AMD EPYC)."]}}